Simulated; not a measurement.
{"material": "P-3m1 GeSb₄Te₇(0001) on P-3m1 HfS₂(0001)", "family": "junctions of semiconductors and insulators", "design": {"substrate": "HfS2", "film": "GeSb4Te7", "fit": 1}, "method": "Our DFT code. r²SCAN+rVV10 with PAW at 480 eV and a dipole correction, on two stoichiometric slabs that meet at one interface, in vacuum. A metal's slab is about 12 Å thick, and another's about 18 to 22 Å, or less in the densest crystals. The learned potential PET-MAD, with D3, thins the strained film, relaxes each slab's far face, and searches the placings of a few stored endings. It moves a magnetic metal, and some other magnets, only as a whole, and those thin as a usual metal does. For up to three pairs of endings, DFT then relaxes up to 6 Å on each side of the interface, with the rest of the film rigid, and the same atoms of each slab alone. The values are those of the pair with the highest work of separation less the cost of its two cuts, which is the potential's less what the bare slabs gain in DFT. Band edges are the unstrained bulk crystals' in HSE06, plus spin–orbit shifts from r²SCAN in VASP where an element is as heavy as Cu (in a magnet, only with Se, Br, Te or I). They are lined up by the atoms' potentials in each slab's middle, and followed to the interface along any field there. Where a metal's carriers enter r²SCAN's own bands, they are read just behind the relaxed atoms. The crystals were relaxed once beforehand in VASP's r²SCAN+rVV10, and PET-MAD ranked their faces.", "check_against_measurements": {"summary": "The valence offsets were compared with published measurements on 103 pairs, whatever face was measured, and the conduction offsets on 40, many of them derived from measured gaps. They were 0.91 and 0.93 eV off (root mean square). Half of the valence offsets were within 0.38 eV, but 19 missed by over 1 eV, and the worst by 3.9 eV. Sorted afterwards, those with a face that is said to be made neutral by a partly filled plane, or with a warning of a field, did no better than predicting no change, and those with a gap of over 6 eV were about 1.2 eV off. The work and the dipole are unchecked. About a fifth of the library was added after this comparison: most of its magnets, ordered alloys and semimetals, every crystal of over 24 atoms, and those with Pr, Nd or a noble gas.", "properties": {"valence offset": {"bar": "missed, with a mean error in a change of 0.92 eV, against a bar of 0.35 and 1.76 for predicting no change", "least_change_taken_as_resolved": "0.95 eV"}, "conduction offset": {"bar": "missed, with a mean error in a change of 0.70 eV, against a bar of 0.35 and 1.42 for predicting no change", "least_change_taken_as_resolved": "0.95 eV"}}}, "no_result": "The band edges of bulk GeSb₄Te₇ couldn't be calculated, so no DFT was run on the interface. The electrons did not reach self-consistency.", "run_times": ["structure search with the learned potential PET-MAD and D3 (84 atoms): 87 s on 16 vCPUs (Intel Xeon).", "r²SCAN+rVV10 potentials and edges of a bulk crystal in our DFT code, 2 runs (3 to 12 atoms): 5 to 17 s each on 16 vCPUs (AMD EPYC).", "HSE06 band edges of a bulk crystal in our DFT code, 2 runs (3 to 12 atoms): 8 to 36 s each on 16 vCPUs (AMD EPYC)."]}